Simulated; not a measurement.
{"formula": "P2TeS6", "space_group": "R3", "property": "dielectric response", "method": {"name": "r²SCAN perturbation theory for the field, and r²SCAN+rVV10 finite displacements for the vibrations, at 0 K", "program": "dft", "known_error": "In our tests against measurements, in r²SCAN, electronic permittivities of main-group and closed-shell compounds were typically 4% too high (65 crystals), and static ones from 20 to 40 were 16% off (20, mostly measured at room temperature)."}, "notes": ["The indices and the reflectance, at normal incidence, hold well below the gap and above the vibrations, and the polarisability is by Clausius and Mossotti's relation. A single permittivity is a mean over directions, and the single index and the reflectance follow from the mean electronic permittivity. The principal indices are listed lowest first, and the birefringence is their spread.", "Tensors have x along a and y in the plane of a and b, and a Born tensor is that of the atom at its site's listed position, with a row for each direction of the field. An element's sites are numbered in the structure's order.", "The listed frequencies are harmonic, at Γ and transverse, with each degenerate set given once. Stability away from Γ wasn't calculated.", "The static permittivity is for a cell that keeps its shape, so it leaves out any part from a piezoelectric strain.", "The values leave out spin–orbit coupling.", "The remaining notes are on the crystal's structure and ground state.", "The gap in r²SCAN+rVV10 is typically 20 to 30% too narrow, by our tests.", "With spin–orbit coupling a gap in r²SCAN+rVV10 is usually too narrow, so it needn't be nearer the real one than the gap without."], "values": {"static_permittivity": 23.1, "electronic_permittivity": 7.79, "ionic_permittivity": 15.3, "refractive_index": 2.79, "principal_refractive_indices": [2.274, 3.017, 3.017], "birefringence": 0.742, "reflectance_below_the_gap": 0.223, "electronic_polarisability_Å3_per_formula_unit": 35.2, "static_permittivity_tensor": [[31.7, 0, 0], [0, 31.7, 0], [0, 0, 6.06]], "electronic_permittivity_tensor": [[9.1, 0, 0], [0, 9.1, 0], [0, 0, 5.17]], "born_charges_e": [{"site": "P1", "mean": 2.28, "tensor": [[3.3, 2.71, 0], [-2.71, 3.3, 0], [0, 0, 0.23]]}, {"site": "P2", "mean": 2.4, "tensor": [[3.53, -2.62, 0], [2.62, 3.53, 0], [0, 0, 0.14]]}, {"site": "Te", "mean": 5.5, "tensor": [[6.75, -0.07, 0], [0.07, 6.75, 0], [0, 0, 3.02]]}, {"site": "S1", "mean": -1.68, "tensor": [[-3.01, 1.86, 1.04], [0.56, -1.54, 0.17], [0.4, 0.04, -0.51]]}, {"site": "S2", "mean": -1.71, "tensor": [[-0.84, -0.75, -0.65], [0.57, -3.67, -0.81], [-0.27, -0.35, -0.62]]}], "infrared_active_frequencies_cm-1": [81, 81, 119, 127, 134, 152, 179, 233, 239, 264, 306, 369, 438, 539, 555, 568], "permittivity_that_each_adds": [4.83, 0.0, 6.59, 0.0, 0.2, 1.36, 0.48, 0.93, 0.0, 0.0, 0.09, 0.0, 0.01, 0.51, 0.0, 0.32], "other_optical_frequencies_cm-1": [], "highest_polar_longitudinal_frequency_cm-1": 596}, "structure": {"cell": {"a": 6.141, "c": 19.541}, "sites": [["P", "3a", 0, 0, 0], ["P", "3a", 0, 0, 0.1136], ["Te", "3a", 0, 0, 0.3896], ["S", "9b", 0, 0.6828, 0.1427], ["S", "9b", -0.0084, 0.3126, 0.9712]], "relaxed_in": "r²SCAN+rVV10", "starting_structure": "a guess, made by putting other elements into another crystal's structure, and relaxing or resizing it with learned potentials"}, "ground_state": {"method": "r²SCAN+rVV10", "program": "dft", "energy_above_hull_meV_per_atom": 0, "magnetic_order": "none"}, "notes_on_the_results": {"notes": ["Of the 15.3 that the ions add to the mean permittivity, 6.59 comes from the vibration at 119 cm⁻¹ (kinetic energy 53% Te and 41% S), 4.83 from that at 81 cm⁻¹ (97% S) and 1.36 from that at 152 cm⁻¹ (85% S). The polar vibrations' mean frequency, weighted by what each adds and taken over inverse squares, is 108 cm⁻¹.", "The lowest optical vibration's kinetic energy is 97% S, and the highest one's 60% P and 40% S."]}, "run_times": {"this_property": ["r²SCAN+rVV10 finite-difference Γ-point phonons with their ground state (9 atoms, 81 k-points): 38 s on 16 vCPUs (AMD EPYC).", "r²SCAN DFPT permittivity and Born charges with their ground state (9 atoms, 81 k-points, further k-points of its own for the field's response): 10 s on 16 vCPUs (AMD EPYC).", "Together these used 13 vCPU-minutes."]}}